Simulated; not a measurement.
{"formula": "Fr2TlAlH6", "space_group": "Fm-3m", "property": "effective masses", "method": {"name": "r²SCAN without spin–orbit coupling or phonons, as the bare bands' conductivity masses, averaged over each edge's carriers at 300 K", "program": "The DFT code and BoltzTraP2 26.3.1", "known_error": "In our tests against HSE06 with spin–orbit coupling, r²SCAN's mean masses were 8% off for the electrons of 12 semiconductors and 13% off for the holes of nine, which were mostly too light."}, "notes": ["The distance to the next band is the least at one k-point, among the states within 0.1 eV of the edge.", "Spin–orbit coupling on its heavy atoms can change the masses markedly.", "The remaining notes are on the crystal's structure and ground state.", "Nearly all the compounds of Fr from which the hull is built are copies of like elements' compounds, so a missing competing phase is likelier than usual.", "The gap in r²SCAN is typically 20 to 30% too narrow, by our tests.", "With spin–orbit coupling a gap in r²SCAN is usually too narrow, so it needn't be nearer the real one than the gap without."], "structure": {"cell": {"a": 8.953}, "sites": [["Fr", "8c", 0.25, 0.25, 0.25], ["Tl", "4a", 0, 0, 0], ["Al", "4b", 0.5, 0.5, 0.5], ["H", "24e", 0.3006, 0, 0]], "relaxed_in": "r²SCAN", "starting_structure": "a guess, made by putting other elements into another crystal's structure, with its cell estimated from like compounds, by learned potentials and a fit to DFT's volumes"}, "values": {"electron_mass_mₑ": 0.54, "electron_density_of_states_mass_mₑ": 1.6, "effective_density_of_conduction_states_at_300_K_per_cm3": 5.3e+19, "conduction_bottom_at": "L", "distance_to_the_next_conduction_band_eV": 1.97, "hole_mass_mₑ": 0.43, "hole_density_of_states_mass_mₑ": 1.3, "effective_density_of_valence_states_at_300_K_per_cm3": 3.7e+19, "valence_top_at": "X", "distance_to_the_next_valence_band_eV": 0.92}, "ground_state": {"method": "r²SCAN", "program": "dft", "energy_above_hull_meV_per_atom": 70, "magnetic_order": "none"}, "run_times": {"this_property": ["r²SCAN single point with band energies, 2 runs (10 atoms, 4×4×4 k-mesh): 4 s (bands at 20 k-points) and 21 s (bands at 109 k-points) on 4 vCPUs (Intel Xeon).", "r²SCAN single point with band energies, 4 runs (10 atoms, 4×4×4 k-mesh): from 5 s (bands at 203 k-points) to 7 s (bands at 320 k-points) on 16 vCPUs (Intel Xeon), summing to 24 s.", "BoltzTraP2, band interpolation and Boltzmann transport (10 atoms, 2 bands, 506 irreducible k-points): 13 s on 4 vCPUs (Intel Xeon).", "Together these used 8.9 vCPU-minutes."]}}